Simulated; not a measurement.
{"formula": "Ba3In2Te6", "space_group": "C2/c", "property": "orbital make-up of the electronic states", "method": {"name": "r²SCAN+rVV10, with Löwdin's projections of the states", "program": "our DFT code", "known_error": "In our tests on 61 crystals, our DFT code and VASP agreed within 0.05 eV on a centre and 1 point on a share nine times in ten, but another choice of orbitals often changes a share by 10 to 60% of itself, and typically moves a centre by 0.1 eV, or by 0.3 for an early metal's d and 0.7 for a metal's p."}, "notes": ["Our DFT code projects the states on free atoms' orbitals, made orthogonal by Löwdin's method, and our own script averages over energy, so counts and shares are approximate.", "A shell's centre is the mean energy of the middle 80% of its filled states, over all its element's atoms, and its marks are the means around their 10% and 90% points. Its count includes its share of the bonds, so a formally empty shell has one too.", "Energies are from the valence-band top, and states are counted down to −17 eV. A shell may have gaps between its marks, so its centre is a mean and needn't be a level. Weight in a distant band can pull a mark far out, and the centre too.", "The shares of the highest filled and the lowest empty state are means over any states that are degenerate with them. Those within 0.3 eV can differ, since a flatter band nearby can outweigh that state.", "The rest of the states lies in shells that aren't named, such as most elements' outer s, or in no orbital, as between the atoms. Most metals' empty p shells aren't projected on, so their neighbours' counts and shares take in part of that weight.", "The empty d shell of Ba is projected on for the shares, and not for the counts.", "The d shell of Ba is wide enough to take in part of the neighbours' states, so its weight in the filled states can be too high.", "These states are calculated without spin–orbit coupling, which would split Ba 5p, In 5p and Te 5p.", "The remaining notes are on the crystal's structure and ground state.", "The gap in r²SCAN+rVV10 is typically 20 to 30% too narrow, by our tests.", "With spin–orbit coupling a gap in r²SCAN+rVV10 is usually too narrow, so it needn't be nearer the real one than the gap without."], "caution": "The crystal's structure or ground state is in some doubt; see the notes after the results.", "structure": {"cell": {"a": 10.348, "b": 16.103, "c": 10.199, "beta": 89.98}, "sites": [["Ba", "4e", 0, 0.0365, 0.25], ["Ba", "8f", 0.0828, 0.3586, 0.0113], ["In", "8f", 0.1813, 0.1568, 0.5737], ["Te", "8f", 0.0809, 0.1357, 0.9586], ["Te", "8f", 0.1688, 0.4647, 0.3168], ["Te", "8f", 0.2138, 0.3147, 0.6832]], "relaxed_in": "r²SCAN+rVV10", "starting_structure": "a guess, made by putting other elements into a known structure and scaling its cell"}, "values": {"filled_shells": {"Ba 5p": {"electrons_per_atom": 6.0, "centre_eV": -13.19, "lower_mark_eV": -13.4, "upper_mark_eV": -12.7}, "In 5s": {"electrons_per_atom": 1.1, "centre_eV": -5.88, "lower_mark_eV": -10.8, "upper_mark_eV": -3.8}, "In 5p": {"electrons_per_atom": 1.9, "centre_eV": null, "lower_mark_eV": null, "upper_mark_eV": -1.3}, "Te 5s": {"electrons_per_atom": 1.8, "centre_eV": -10.12, "lower_mark_eV": -11.2, "upper_mark_eV": -7.7}, "Te 5p": {"electrons_per_atom": 4.9, "centre_eV": -1.53, "lower_mark_eV": -3.6, "upper_mark_eV": -0.4}}, "shares_within_0.3_eV_of_the_valence_band_top_percent": {"Te 5p": 89, "Ba 5d": 6, "In 5p": 1, "Te 5s": 1, "the rest": 2}, "shares_within_0.3_eV_of_the_conduction_band_bottom_percent": {"In 5s": 32, "Te 5p": 30, "Ba 5d": 23, "Te 5s": 4, "In 5p": 3, "the rest": 8}, "shares_of_the_highest_filled_state_percent": {"Te 5p": 92, "Ba 5d": 4, "In 5p": 1, "Te 5s": 1, "the rest": 2}, "shares_of_the_lowest_empty_state_percent": {"In 5s": 32, "Te 5p": 31, "Ba 5d": 24, "Te 5s": 5, "In 5p": 3, "the rest": 6}}, "ground_state": {"method": "r²SCAN+rVV10", "program": "our DFT code", "energy_above_hull_meV_per_atom": 52, "magnetic_order": "none"}, "notes_on_the_results": {"notes": ["Part of In 5p lies far down, among the s bands, which pull its lower mark down to −10.5 eV, and can pull its centre too, which comes out at −4.43 eV, so neither is given as a value.", "The highest energy at which Ba 5p holds most of the states is −12.87 eV, and the next band begins 1.60 eV above that.", "The remaining notes are on the crystal's structure and ground state.", "The ground state's band edges weren't searched for again with spin–orbit coupling, so its gap with that may be too wide."]}, "run_times": {"this_property": ["Our DFT code, r²SCAN+rVV10 single point with density of states, 2 runs (22 atoms, 3×3×3 k-mesh, 294-point k-mesh for the density of states): 2.4 to 3.5 min each on 16 vCPUs (AMD EPYC).", "Of these, the runs added for the analysis of the shells (methods run: r²SCAN+rVV10) used 57 vCPU-minutes.", "Of these, the runs added for the analysis of the band edges (methods run: r²SCAN+rVV10) used 39 vCPU-minutes.", "A calculation may also rest on runs that weren't added for it."]}}